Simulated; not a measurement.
{"material": "P4/mmm CoPt(100) on C2/c Bi₂Se₃O₁₀(100)", "family": "metals on semiconductors and insulators", "design": {"substrate": "Bi2Se3O10", "film": "CoPt", "fit": 1}, "method": "One abrupt interface between two stoichiometric slabs in vacuum, at 0 K, with the film strained to the substrate. Indices are on the axes of each space group's standard setting. Each crystal was relaxed beforehand in r²SCAN+rVV10 in VASP. The learned potential PET-MAD ranked its faces and endings, and with D3 chose the arrangement, and but for magnetic metals and some other magnets set the film's thinning and inner displacements and each slab's far face, which DFT holds as they are. r²SCAN+rVV10 in our DFT code (PAW, 480 eV, dipole correction) relaxed up to 6 Å on each side of the interface, and the same atoms of each slab alone, for up to three pairs of endings. The values are those of the pair with the highest work of separation less the cost of its two cuts, which is the potential's less what the bare slabs gain in DFT. Band edges are those of the unstrained bulk crystals in HSE06, plus any spin–orbit shift, lined up by the atoms' potentials in each slab's middle, and followed to the interface along any field there. The spin–orbit shifts of Bi₂Se₃O₁₀ are HSE06's own, on that build. They're how far the whole zone's edges move, against the mean potential, when the coupling is turned on.", "check_against_measurements": {"summary": "The barriers were compared with published measurements on 249 pairs, whatever face was measured and with a pair's two barriers related by its measured gap, and were 0.45 eV off for electrons and 0.53 for holes (root mean square), with the largest misses on wide gaps. Their differences between two substrates under one metal beat predicting none, though for electrons only narrowly without the gaps of over 5 eV, but those between two metals on one substrate didn't: they were 0.44 eV off against 0.38, though 70% of those measured at 0.2 eV or more had the right sign. The works were compared with those of 62 pairs, mostly from liquid drops on ceramics or glass and then raised by 28% (the median by which the solid metals' calculated surface energies exceed their liquids' measured surface tensions), and were 0.76 J/m² too high on average, most of all on nitrides, SiC and diamond, and their differences were worse than predicting none (1.04 against 0.54 J/m²). The dipole is unchecked. Where two metals' barriers were calculated to differ by 0.65 eV or more, the measured difference was typically a third of that, so a ranking of metals is the calculation's, and may not hold in real contacts. The 25 electron barriers that were calculated at 0.6 eV or less, with 1.5 eV or more for holes, were 0.5 eV too low on average. About a fifth of the library was added after this comparison: most of its magnets, ordered alloys and semimetals, every crystal of over 24 atoms, and those with Pr, Nd or a noble gas. Eleven electron barriers with those metals, seven of them Cr's, were then 0.77 eV off, or 0.43 without Cr on BN, which was 2.2 eV too low. Three more were stopped unfinished.", "properties": {"electron barrier": {"bar": "missed, with an error in a change of substrate of 0.63 eV, against a bar of 0.40 and 1.31 for predicting no change", "least_change_taken_as_resolved": "0.65 eV"}, "hole barrier": {"bar": "missed, with an error in a change of substrate of 0.80 eV, against a bar of 0.40 and 1.71 for predicting no change", "least_change_taken_as_resolved": "0.8 eV"}}, "failed": {"a barrier's change between two metals on one substrate": "an error of 0.44 eV, against a bar of 0.40 and 0.38 for predicting no change", "work of separation": "an error in a change of 1.04 J/m², against a bar of 0.45 and 0.54 for predicting no change"}}, "known_limit": "Against measurements of liquid metals on crystals with a gap, this method's works of separation did worse than predicting no change. They are those of ideal, clean faces, and can be many times the measured ones, above all on diamond, SiC and nitrides. Our DFT code often warns that a k-mesh, which is shifted off Γ, lacks the crystal's symmetry. For 107 bulk crystals with that warning, the HSE06 gaps were within 0.1 eV of VASP's. Its effect on the slabs is untested.", "warnings": ["Only those faces of Bi₂Se₃O₁₀ that have small cells were tried, so it may have one of lower energy.", "Nothing tests how far the two crystals would react in time, or whether this interface could be grown. Other faces, endings or oxygen contents can give very different values."], "caution": "Some of these results are doubtful; see the notes after them.", "substrate": {"formula": "Bi2Se3O10", "space_group": "C2/c", "lattice_lengths_A": [15.754, 7.417, 8.029], "face": "(100)", "cells_in_the_ending": 1, "outer_planes_before_relaxing": "O, SeO at 1.2 Å, O at 1.6 Å, O at 2.7 Å (the cut goes through a plane of Se₂O₄, and leaves it partly filled, with SeO₂)", "on_the_relaxed_bare_face": "each element's outermost atom lies at a depth of 0.0 Å for O, 0.7 Å for Se and 3.1 Å for Bi", "hse06_gap_eV": 4.45, "r2scan_rvv10_gap_without_spin_orbit_coupling_eV": 3.95, "spin_orbit_coupling_included": true, "bare_ionisation_energy_eV": 9.1, "bare_electron_affinity_eV": 4.66}, "film": {"formula": "CoPt", "space_group": "P4/mmm", "lattice_lengths_A": [2.672, 2.672, 3.711], "face": "(100)", "cells_in_the_ending": 1, "outer_planes_before_relaxing": "Co, Pt at 1.3 Å, Co at 2.7 Å", "on_the_relaxed_bare_face": "each element's outermost atom lies at a depth of 0.0 Å for Co and 1.0 Å for Pt", "note": "The lattice lengths are the unstrained crystal's, and the bare levels the strained film's.", "bare_work_function_eV": 4.47}, "fit": "6 cells of CoPt(100) on 1 of Bi₂Se₃O₁₀(100), with [001] along [010], in 59.5 Å² and 150 atoms; the film is strained by +0.2% and −0.1% in the plane and −0.1% along its normal", "values": {"electron_barrier_eV": 2.08, "hole_barrier_eV": 2.36, "work_of_separation_J_per_m2": 1.88, "shortest_distance_across_A": 1.83, "interface_dipole_eV": -2.28}, "standard_errors": {}, "definitions": {"electron_barrier_eV": "The substrate's conduction edge less the Fermi level.", "hole_barrier_eV": "The Fermi level less the substrate's valence edge.", "work_of_separation_J_per_m2": "The energy to part the interface into two relaxed slabs, with the film still strained.", "shortest_distance_across_A": "The shortest distance between an atom of the substrate and one of the film.", "interface_dipole_eV": "How far joining raises the film's levels against the substrate's, from where a common vacuum level puts them."}, "search": ["the learned potential PET-MAD, with D3's dispersion, relaxed 32 placings of 2 pairs of endings, and has a work of separation of 2.32 J/m² for this one", "Bi₂Se₃O₁₀ ends, before relaxing and in one cell of its face, in O, SeO at 1.2 Å, O at 1.6 Å, O at 2.7 Å (the cut goes through a plane of Se₂O₄, and leaves it partly filled, with SeO₂)", "CoPt ends, before relaxing and in one cell of its face, in Co, Pt at 1.3 Å, Co at 2.7 Å", "CoPt's (100) is (110) on the fcc-like axes that are often used for it", "the potential has no spin, and was given Ni in place of Co", "in the search, ferromagnetic CoPt kept its bulk's structure throughout"], "other_endings": [], "bonding": "shortest distance across 1.83 Å (Co–O, the film's atom first); contacts within 1.17 times their covalent radii and 0.7 Å of both atoms' shortest: Co–O 10.1 per nm² at 1.83–1.96 Å, Co–Se 3.4 per nm² at 2.38–2.45 Å, Pt–Se 1.7 per nm² at 2.49 Å", "structure": {"cell_A": [[7.417, 0.0, 0.0], [0.0, 8.029, 0.0], [0.0, 0.0, 50.4]], "symbols": "O O Se O O Se Se O O Bi Bi O O O O O O O O Bi Bi O O Se Se O O O O Se Se O O O O Se Se O O Bi Bi O O O O O O O O Bi Bi O O Se Se O O O O Se Se O O O O Se Se O O Bi Bi O O O O O O O O Bi Bi O O Se Se O O Se O O Pt Co Pt Co Pt Co Pt Co Pt Co Pt Co Pt Co Pt Co Pt Co Pt Co Pt Co Pt Co Pt Co Pt Co Pt Co Pt Co Pt Co Pt Co Pt Co Pt Co Pt Co Pt Co Pt Co Pt Co Pt Co Pt Co Pt Co Pt Co Pt Co Pt Co", "substrate_atoms": 90, "positions_from_the_learned_potential_A": [[2.73, 4.58, 7.58], [4.83, 6.29, 8.1], [4.05, 4.92, 8.43], [5.05, 3.59, 8.65], [3.58, 4.99, 10.11], [0.42, 3.93, 9.99], [6.62, 7.86, 10.03], [0.79, 5.57, 10.24], [6.05, 1.4, 9.86], [2.53, 6.81, 10.93], [4.64, 2.9, 10.83], [1.56, 3.02, 10.87], [5.45, 7.11, 11.04], [0.48, 0.03, 11.23], [6.56, 3.88, 11.2], [2.88, 0.78, 12.5], [4.52, 4.75, 12.68], [2.05, 5.73, 12.72], [5.4, 1.63, 12.74], [0.95, 1.98, 12.82], [6.29, 6.1, 12.88], [2.7, 3.25, 13.5], [4.59, 7.27, 13.68], [3.15, 4.85, 13.73], [4.2, 0.91, 13.68], [0.09, 3.87, 14.15], [7.33, 7.89, 14.15], [1.73, 1.31, 15.27], [5.69, 5.33, 15.27], [0.84, 7.97, 15.53], [6.58, 3.96, 15.53], [5.69, 2.59, 15.78], [1.73, 6.6, 15.78], [7.33, 0.03, 16.9], [0.09, 4.04, 16.9], [4.26, 6.97, 17.31], [3.15, 2.96, 17.31], [4.65, 0.6, 17.37], [2.77, 4.62, 17.37], [6.34, 1.84, 18.18], [1.08, 5.86, 18.18], [5.46, 6.21, 18.28], [1.96, 2.2, 18.28], [4.43, 3.03, 18.53], [2.98, 7.05, 18.53], [6.69, 3.91, 19.79], [0.73, 7.92, 19.79], [5.66, 0.73, 20.04], [1.75, 4.74, 20.04], [4.79, 5.1, 20.14], [2.63, 1.08, 20.14], [6.48, 6.34, 20.95], [0.94, 2.32, 20.95], [6.86, 8.0, 21.0], [0.55, 3.98, 21.0], [3.8, 6.91, 21.42], [3.62, 2.9, 21.42], [5.43, 4.35, 22.53], [1.98, 0.34, 22.53], [4.54, 2.98, 22.79], [2.87, 7.0, 22.79], [1.98, 5.63, 23.05], [5.43, 1.61, 23.05], [3.62, 3.07, 24.17], [3.8, 7.08, 24.17], [0.47, 2.02, 24.54], [6.76, 6.04, 24.71], [0.96, 3.64, 24.49], [6.49, 7.75, 24.91], [2.63, 4.83, 25.38], [4.75, 0.91, 25.44], [1.62, 1.25, 25.53], [5.61, 5.3, 25.66], [0.71, 6.03, 25.83], [6.54, 2.28, 25.69], [2.95, 6.77, 27.31], [4.17, 3.29, 26.99], [1.66, 3.74, 27.17], [5.36, 7.8, 27.43], [1.0, 8.01, 27.34], [6.52, 3.91, 27.59], [2.7, 1.37, 28.05], [4.78, 5.69, 28.97], [2.91, 3.06, 28.16], [4.14, 7.23, 28.48], [7.27, 1.85, 28.24], [5.38, 2.86, 29.34], [6.31, 1.32, 29.72], [1.08, 7.16, 29.65], [0.37, 4.43, 29.66], [2.51, 1.77, 42.82], [0.65, 0.43, 41.49], [2.51, 1.77, 40.15], [0.65, 0.43, 38.82], [2.51, 1.77, 37.48], [0.65, 0.43, 36.15], [2.51, 1.77, 34.81], [0.65, 0.43, 33.48], [2.51, 1.77, 32.14], [0.65, 0.43, 30.81], [6.22, 1.77, 42.82], [4.36, 0.43, 41.49], [6.22, 1.77, 40.15], [4.36, 0.43, 38.82], [6.22, 1.77, 37.48], [4.36, 0.43, 36.15], [6.22, 1.77, 34.81], [4.36, 0.43, 33.48], [6.22, 1.77, 32.14], [4.36, 0.43, 30.81], [2.51, 4.44, 42.82], [0.65, 3.1, 41.49], [2.51, 4.44, 40.15], [0.65, 3.1, 38.82], [2.51, 4.44, 37.48], [0.65, 3.1, 36.15], [2.51, 4.44, 34.81], [0.65, 3.1, 33.48], [2.51, 4.44, 32.14], [0.65, 3.1, 30.81], [6.22, 4.44, 42.82], [4.36, 3.1, 41.49], [6.22, 4.44, 40.15], [4.36, 3.1, 38.82], [6.22, 4.44, 37.48], [4.36, 3.1, 36.15], [6.22, 4.44, 34.81], [4.36, 3.1, 33.48], [6.22, 4.44, 32.14], [4.36, 3.1, 30.81], [2.51, 7.12, 42.82], [0.65, 5.78, 41.49], [2.51, 7.12, 40.15], [0.65, 5.78, 38.82], [2.51, 7.12, 37.48], [0.65, 5.78, 36.15], [2.51, 7.12, 34.81], [0.65, 5.78, 33.48], [2.51, 7.12, 32.14], [0.65, 5.78, 30.81], [6.22, 7.12, 42.82], [4.36, 5.78, 41.49], [6.22, 7.12, 40.15], [4.36, 5.78, 38.82], [6.22, 7.12, 37.48], [4.36, 5.78, 36.15], [6.22, 7.12, 34.81], [4.36, 5.78, 33.48], [6.22, 7.12, 32.14], [4.36, 5.78, 30.81]], "relaxed_positions_A": [[2.73, 4.58, 7.58], [4.83, 6.29, 8.1], [4.05, 4.92, 8.43], [5.05, 3.59, 8.65], [3.58, 4.99, 10.11], [0.42, 3.93, 9.99], [6.62, 7.86, 10.03], [0.79, 5.57, 10.24], [6.05, 1.4, 9.86], [2.53, 6.81, 10.93], [4.64, 2.9, 10.83], [1.56, 3.02, 10.87], [5.45, 7.11, 11.04], [0.48, 0.03, 11.23], [6.56, 3.88, 11.2], [2.88, 0.78, 12.5], [4.52, 4.75, 12.68], [2.05, 5.73, 12.72], [5.4, 1.63, 12.74], [0.95, 1.98, 12.82], [6.29, 6.1, 12.88], [2.7, 3.25, 13.5], [4.59, 7.27, 13.68], [3.15, 4.85, 13.73], [4.2, 0.91, 13.68], [0.09, 3.87, 14.15], [7.33, 7.89, 14.15], [1.73, 1.31, 15.27], [5.69, 5.33, 15.27], [0.84, 7.97, 15.53], [6.58, 3.96, 15.53], [5.69, 2.59, 15.78], [1.73, 6.6, 15.78], [7.33, 0.03, 16.9], [0.09, 4.04, 16.9], [4.26, 6.97, 17.31], [3.15, 2.96, 17.31], [4.65, 0.6, 17.37], [2.77, 4.62, 17.37], [6.34, 1.84, 18.18], [1.08, 5.86, 18.18], [5.46, 6.21, 18.28], [1.96, 2.2, 18.28], [4.43, 3.03, 18.53], [2.98, 7.05, 18.53], [6.69, 3.91, 19.79], [0.73, 7.92, 19.79], [5.66, 0.73, 20.04], [1.75, 4.74, 20.04], [4.79, 5.1, 20.14], [2.63, 1.08, 20.14], [6.48, 6.34, 20.95], [0.94, 2.32, 20.95], [6.86, 8.0, 21.0], [0.55, 3.98, 21.0], [3.8, 6.91, 21.42], [3.62, 2.9, 21.42], [5.43, 4.35, 22.53], [1.98, 0.34, 22.53], [4.54, 2.98, 22.79], [2.87, 7.0, 22.79], [1.98, 5.63, 23.05], [5.43, 1.61, 23.05], [3.62, 3.07, 24.17], [3.8, 7.08, 24.17], [0.47, 2.01, 24.5], [6.72, 6.01, 24.71], [0.96, 3.63, 24.41], [6.5, 7.73, 24.89], [2.59, 4.82, 25.38], [4.77, 0.92, 25.43], [1.64, 1.27, 25.49], [5.57, 5.29, 25.66], [0.67, 5.99, 25.82], [6.57, 2.26, 25.68], [2.89, 6.72, 27.26], [4.08, 3.23, 26.94], [1.59, 3.7, 27.13], [5.31, 7.76, 27.4], [0.93, 8.03, 27.29], [6.58, 3.86, 27.7], [2.62, 1.35, 28.08], [4.68, 5.69, 29.02], [2.86, 3.04, 28.12], [4.07, 7.2, 28.43], [7.18, 1.81, 28.26], [5.25, 2.85, 29.4], [6.22, 1.3, 29.76], [0.96, 7.3, 29.54], [0.38, 4.31, 29.59], [2.54, 1.77, 42.86], [0.68, 0.43, 41.52], [2.54, 1.77, 40.19], [0.68, 0.43, 38.85], [2.54, 1.77, 37.51], [0.68, 0.43, 36.18], [2.52, 1.76, 34.84], [0.7, 0.41, 33.52], [2.54, 1.8, 32.11], [0.72, 0.48, 30.89], [6.25, 1.77, 42.86], [4.39, 0.43, 41.52], [6.25, 1.77, 40.19], [4.39, 0.43, 38.85], [6.25, 1.77, 37.51], [4.39, 0.43, 36.18], [6.25, 1.77, 34.85], [4.38, 0.45, 33.52], [6.27, 1.79, 32.21], [4.37, 0.34, 31.06], [2.54, 4.44, 42.86], [0.68, 3.11, 41.52], [2.54, 4.44, 40.19], [0.68, 3.11, 38.85], [2.54, 4.44, 37.51], [0.68, 3.11, 36.18], [2.56, 4.44, 34.86], [0.69, 3.15, 33.55], [2.53, 4.47, 32.16], [0.7, 3.15, 30.97], [6.25, 4.44, 42.86], [4.39, 3.11, 41.52], [6.25, 4.44, 40.19], [4.39, 3.11, 38.85], [6.25, 4.44, 37.51], [4.39, 3.11, 36.18], [6.23, 4.44, 34.87], [4.39, 3.1, 33.53], [6.27, 4.47, 32.22], [4.37, 3.24, 31.01], [2.54, 7.12, 42.86], [0.68, 5.78, 41.52], [2.54, 7.12, 40.19], [0.68, 5.78, 38.85], [2.54, 7.12, 37.51], [0.68, 5.78, 36.18], [2.55, 7.12, 34.86], [0.69, 5.78, 33.54], [2.52, 7.12, 32.18], [0.67, 5.81, 30.71], [6.25, 7.12, 42.86], [4.39, 5.78, 41.52], [6.25, 7.12, 40.19], [4.39, 5.78, 38.85], [6.25, 7.12, 37.51], [4.39, 5.78, 36.18], [6.24, 7.12, 34.85], [4.39, 5.79, 33.52], [6.29, 7.11, 32.18], [4.43, 5.78, 30.96]], "largest_force_eV_per_A": 0.078}, "notes_on_the_results": {"warnings": ["Bi₂Se₃O₁₀'s bare levels, and so the dipole, are those of its partly filled plane, and may be far from a real surface's. So may the line-up, where the crystals hardly bond.", "The joined cell has rearranged, moving an atom of O in Bi₂Se₃O₁₀ by 3.1 Å, and another search could end elsewhere.", "The crystals have begun to react or mix, and the values include that. These atoms have lost at least half of their shortest bonds to their own crystal, and are bonded to the other: 1 Se of Bi₂Se₃O₁₀ (from O to Co) and 2 O of Bi₂Se₃O₁₀ (from Se to Co).", "Alone, the slab of Bi₂Se₃O₁₀ has rearranged, moving an atom of O by 1.4 Å. Its bare levels are that slab's, and the work is measured against it.", "The comparison with measurements had no search of the whole zone, and took every spin–orbit shift from r²SCAN, so it doesn't test how the edges of Bi₂Se₃O₁₀ are found here."]}, "run_times": ["structure search with the learned potential PET-MAD and D3 (150 atoms): 690 s on 16 vCPUs (AMD EPYC).", "r²SCAN+rVV10 potentials and edges of a bulk crystal in our DFT code (30 atoms): 12 s on 16 vCPUs (AMD EPYC).", "HSE06 band edges of a bulk crystal in our DFT code (30 atoms): 10 s on 60 vCPUs (AMD EPYC).", "r²SCAN+rVV10 relaxation of a slab in our DFT code, 3 runs (60 to 150 atoms): 141 to 3,734 s each on 16 vCPUs (Intel Xeon).", "r²SCAN+rVV10 single point of a slab in our DFT code (150 atoms): 1,767 s on 60 vCPUs (Intel Xeon).", "r²SCAN+rVV10 single point of a slab in our DFT code, 2 runs (60 to 90 atoms): 114 to 200 s each on 16 vCPUs (Intel Xeon).", "HSE06 band edges of Bi₂Se₃O₁₀, at listed points and over the zone, in our DFT code (30 atoms): 31 s on 16 vCPUs (Intel Xeon).", "HSE06 band edges of Bi₂Se₃O₁₀ over the zone, without and with spin–orbit coupling, each started from r²SCAN, in our DFT code (30 atoms): 659 s on 16 vCPUs (Intel Xeon)."]}